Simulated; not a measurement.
{"formula": "Gd3BiO7", "space_group": "P-1", "property": "Bader charges", "method": {"name": "r²SCAN, with Bader's analysis of the density", "program": "our DFT code", "known_error": "In our tests on over 100 crystals, our DFT code's and VASP's mean charges of an element differed by 0.01 e in the median, and by about 0.3 e at most, in perchlorates, where our DFT code's match a calculation with all the electrons."}, "notes": ["Sites are numbered by element in the order of the structure's list, and are given only where an element's atoms differ by 0.05 e or more.", "A Bader charge is not an oxidation state: in a salt it's usually smaller, and in an alloy it also counts how the atoms share the space.", "Our own script averages the atoms' charges, and gives any maximum of the density on a bond between two like atoms of a non-metal or metalloid to those atoms.", "The values leave out spin–orbit coupling.", "The remaining notes are on the crystal's structure and ground state.", "The gap in r²SCAN is typically 20 to 30% too narrow, by our tests.", "r²SCAN can choose the wrong magnetic order, or give one to a crystal that really has none."], "caution": "The crystal's structure or ground state is in some doubt; see the notes after the results.", "structure": {"cell": {"a": 6.574, "b": 6.569, "c": 7.738, "alpha": 73.08, "beta": 89.76, "gamma": 81.45}, "sites": [["Gd", "2i", 0.2626, 0.479, 0.3856], ["Gd", "2i", 0.2689, 0.4638, 0.8824], ["Gd", "2i", 0.4617, 0.9953, 0.252], ["Bi", "1a", 0, 0, 0], ["Bi", "1b", 0, 0, 0.5], ["O", "2i", 0.0691, 0.6571, 0.6189], ["O", "2i", 0.0745, 0.6729, 0.039], ["O", "2i", 0.1161, 0.9063, 0.2742], ["O", "2i", 0.294, 0.0714, 0.514], ["O", "2i", 0.2974, 0.0744, 0.9521], ["O", "2i", 0.4427, 0.354, 0.1672], ["O", "2i", 0.4532, 0.3631, 0.6545]], "relaxed_in": "r²SCAN", "starting_structure": "a guess, made by putting other elements into another crystal's structure, and relaxing or resizing it with learned potentials"}, "values": {"mean_charges_e": {"Gd": 2.18, "Bi": 2.6, "O": -1.3}, "charges_of_unlike_sites_e": {"O1": -1.31, "O2": -1.26, "O3": -1.24, "O4": -1.27, "O5": -1.29, "O6": -1.4, "O7": -1.37}, "mean_basin_volumes_Å3": {"Gd": 14.7, "Bi": 12.9, "O": 14.4}}, "ground_state": {"method": "r²SCAN", "program": "our DFT code", "energy_above_hull_meV_per_atom": 0, "magnetic_order": "antiferromagnetic", "kind_of_order_is_decided_in_this_method": false}, "notes_on_the_results": {"notes": ["The remaining notes are on the crystal's structure and ground state.", "An estimate puts this formula's other structure higher. It rests on a stored DFT result in our DFT code's r²SCAN+rVV10, shifted by a fit to the scale of our DFT code's r²SCAN. Only the shift depends on a structure that a learned potential relaxed.", "The magnetic order is undecided, since the lowest states are too close to rank with confidence."]}, "run_times": {"this_property": ["Our DFT code, r²SCAN single point with Bader charges (22 atoms, 140 k-points, spin-polarised): 4.2 min on 16 vCPUs (Intel Xeon)."]}}